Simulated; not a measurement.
{"series": "W in silicides, between the sites", "what_changes": "the host", "about": "These values are gathered from the members' own records, and the series may have further members that aren't given here. A pair of members is compared in the methods that have both. The methods disagree on it if two put it in opposite orders, each by more than any stated margin, and it's otherwise too close to tell if one is within that margin. Signs are counted likewise. A percentage is null where the mean size is within the margin. Agreement between methods doesn't show that they're right.", "quantities": [{"quantity": "the solution energy from the guest's element, in eV", "methods_and_checks": [{"for": ["C49 TiSi₂", "TiSi", "TiSi₂", "Ti₅Si₃", "CoSi₂", "NiSi", "NiSi₂", "Ni₂Si", "Ni₃Si", "ZrSi₂", "NbSi₂", "MoSi₂", "Mo₃Si", "CsCl-type RuSi", "RhSi", "Pd₂Si", "TaSi₂", "IrSi"], "about": "Calculated in the DFT code at 0 K, at r²SCAN's structures, which began from a learned potential's search. The other methods are single points. These solution energies haven't been checked against measurements."}, {"for": ["CoSi"], "about": "The other methods are single points. These solution energies haven't been checked against measurements."}], "members": [{"member": "C49 TiSi₂", "r²SCAN": 4.35, "PBEsol": 4.61, "RPBE": 3.98, "optB86b-vdW": 4.25}, {"member": "TiSi", "note": "In its lowest form the guest has taken a host atom's site, and pushed that atom out.", "r²SCAN": 5.92, "PBEsol": 5.72, "RPBE": 5.46, "optB86b-vdW": 5.64}, {"member": "TiSi₂", "note": "In its lowest form the guest has taken a host atom's site, and pushed that atom out.", "r²SCAN": 3.1, "PBEsol": 3.35, "RPBE": 3.12, "optB86b-vdW": 3.13}, {"member": "Ti₅Si₃", "note": "In its lowest form the guest has taken a host atom's site, and pushed that atom out.", "r²SCAN": 3.14, "PBEsol": 2.86, "RPBE": 2.85, "optB86b-vdW": 2.73}, {"member": "CoSi"}, {"member": "CoSi₂", "r²SCAN": 0.81, "PBEsol": 0.71, "RPBE": 0.75, "optB86b-vdW": 0.86}, {"member": "NiSi", "note": "In its lowest form the guest has taken a host atom's site, and pushed that atom out.", "r²SCAN": 2.67, "PBEsol": 2.73, "RPBE": 2.36, "optB86b-vdW": 2.53}, {"member": "NiSi₂", "r²SCAN": 1.14, "PBEsol": 0.75, "RPBE": 0.79, "optB86b-vdW": 0.85}, {"member": "Ni₂Si", "note": "In its lowest form the guest has taken a host atom's site, and pushed that atom out.", "r²SCAN": 4.4, "PBEsol": 4.53, "RPBE": 3.87, "optB86b-vdW": 4.11}, {"member": "Ni₃Si", "note": "In its lowest form the guest has taken a host atom's site, and pushed that atom out.", "r²SCAN": 5.13, "PBEsol": 5.02, "RPBE": 4.41, "optB86b-vdW": 4.63}, {"member": "ZrSi₂", "r²SCAN": 1.9, "PBEsol": 2.2, "RPBE": 1.94, "optB86b-vdW": 2.08}, {"member": "NbSi₂", "r²SCAN": 5.19, "PBEsol": 5.3, "RPBE": 4.97, "optB86b-vdW": 4.98}, {"member": "MoSi₂", "note": "In its lowest form the guest has taken a host atom's site, and pushed that atom out. Its own record lists a doubt.", "r²SCAN": 7.97, "PBEsol": 7.95, "RPBE": 7.49, "optB86b-vdW": 7.52}, {"member": "Mo₃Si", "note": "In its lowest form the guest has taken a host atom's site, and pushed that atom out.", "r²SCAN": 7.85, "PBEsol": 7.71, "RPBE": 7.13, "optB86b-vdW": 7.34}, {"member": "CsCl-type RuSi", "note": "In its lowest form the guest has taken a host atom's site, and pushed that atom out.", "r²SCAN": 8.4, "PBEsol": 8.3, "RPBE": 7.59, "optB86b-vdW": 7.71}, {"member": "RhSi", "note": "In its lowest form the guest has taken a host atom's site, and pushed that atom out.", "r²SCAN": 4.75, "PBEsol": 4.72, "RPBE": 4.35, "optB86b-vdW": 4.42}, {"member": "Pd₂Si", "note": "In its lowest form the guest has taken a host atom's site, and pushed that atom out. Its own record lists a doubt.", "r²SCAN": 2.74, "PBEsol": 2.98, "RPBE": 2.54, "optB86b-vdW": 2.79}, {"member": "TaSi₂", "r²SCAN": 5.73, "PBEsol": 5.71, "RPBE": 5.31, "optB86b-vdW": 5.37}, {"member": "IrSi", "r²SCAN": 3.57, "PBEsol": 3.62, "RPBE": 3.21, "optB86b-vdW": 3.24}]}, {"quantity": "the migration barrier as an interstitial, along the easiest direction, in eV", "methods_and_checks": [{"for": ["C49 TiSi₂", "TiSi", "TiSi₂", "Ti₅Si₃", "CoSi₂", "NiSi", "NiSi₂", "Ni₂Si", "Ni₃Si", "ZrSi₂", "NbSi₂", "MoSi₂", "Mo₃Si", "CsCl-type RuSi", "RhSi", "Pd₂Si", "TaSi₂", "IrSi"], "about": "Calculated in the DFT code at 0 K, at r²SCAN's structures, which began from a learned potential's search. The other methods are single points. Interstitials' barriers in compounds haven't been checked against measurements."}, {"for": ["CoSi"], "about": "The other methods are single points. Interstitials' barriers in compounds haven't been checked against measurements."}], "members": [{"member": "C49 TiSi₂", "r²SCAN": 2.16, "PBEsol": 2.04, "RPBE": 2.12, "optB86b-vdW": 2.13}, {"member": "TiSi", "note": "In its lowest form the guest has taken a host atom's site, and pushed that atom out. Its own record lists a doubt.", "r²SCAN": 1.2, "PBEsol": 1.04, "RPBE": 1.22, "optB86b-vdW": 1.05}, {"member": "TiSi₂", "note": "In its lowest form the guest has taken a host atom's site, and pushed that atom out.", "r²SCAN": 1.37, "PBEsol": 1.32, "RPBE": 1.23, "optB86b-vdW": 1.26}, {"member": "Ti₅Si₃", "note": "In its lowest form the guest has taken a host atom's site, and pushed that atom out.", "r²SCAN": 0.9, "PBEsol": 0.83, "RPBE": 0.99, "optB86b-vdW": 0.86}, {"member": "CoSi"}, {"member": "CoSi₂", "r²SCAN": 3.15, "PBEsol": 3.04, "RPBE": 2.92, "optB86b-vdW": 2.99}, {"member": "NiSi", "note": "In its lowest form the guest has taken a host atom's site, and pushed that atom out.", "r²SCAN": 3.1, "PBEsol": 2.98, "RPBE": 2.93, "optB86b-vdW": 3.04}, {"member": "NiSi₂", "r²SCAN": 5.53, "PBEsol": 5.45, "RPBE": 4.96, "optB86b-vdW": 5.09}, {"member": "Ni₂Si", "note": "In its lowest form the guest has taken a host atom's site, and pushed that atom out. Its own record lists a doubt.", "r²SCAN": 1.95, "PBEsol": 1.84, "RPBE": 1.77, "optB86b-vdW": 1.83}, {"member": "Ni₃Si", "note": "In its lowest form the guest has taken a host atom's site, and pushed that atom out.", "r²SCAN": 1.81, "PBEsol": 1.77, "RPBE": 1.48, "optB86b-vdW": 1.55}, {"member": "ZrSi₂", "r²SCAN": 3.38, "PBEsol": 3.05, "RPBE": 3.12, "optB86b-vdW": 3.18}, {"member": "NbSi₂", "r²SCAN": 0.85, "PBEsol": 0.77, "RPBE": 0.82, "optB86b-vdW": 0.86}, {"member": "MoSi₂", "note": "In its lowest form the guest has taken a host atom's site, and pushed that atom out. Its own record lists a doubt.", "r²SCAN": 1.48, "PBEsol": 1.29, "RPBE": 1.36, "optB86b-vdW": 1.35}, {"member": "Mo₃Si", "note": "In its lowest form the guest has taken a host atom's site, and pushed that atom out.", "r²SCAN": 1.52, "PBEsol": 1.52, "RPBE": 1.55, "optB86b-vdW": 1.53}, {"member": "CsCl-type RuSi", "note": "In its lowest form the guest has taken a host atom's site, and pushed that atom out.", "r²SCAN": 1.55, "PBEsol": 1.44, "RPBE": 1.33, "optB86b-vdW": 1.39}, {"member": "RhSi", "note": "In its lowest form the guest has taken a host atom's site, and pushed that atom out.", "r²SCAN": 0.94, "PBEsol": 1.0, "RPBE": 0.93, "optB86b-vdW": 1.01}, {"member": "Pd₂Si", "note": "In its lowest form the guest has taken a host atom's site, and pushed that atom out. Its own record lists a doubt.", "r²SCAN": 2.08, "PBEsol": 1.98, "RPBE": 1.86, "optB86b-vdW": 1.91}, {"member": "TaSi₂", "r²SCAN": 1.15, "PBEsol": 1.1, "RPBE": 1.16, "optB86b-vdW": 1.19}, {"member": "IrSi", "r²SCAN": 1.51, "PBEsol": 1.55, "RPBE": 1.45, "optB86b-vdW": 1.52}]}]}